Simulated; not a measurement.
{"formula": "Y2FeIr3", "space_group": "R-3m", "property": "magnetocrystalline anisotropy and orbital moments", "method": {"name": "r²SCAN with spin–orbit coupling, in the projected form, by second variation, summed by tetrahedra", "program": "dft", "known_error": "On 20 ferromagnetic metals in our tests, given their measured structures and orders, it had the measured easy direction for 16 and the anisotropy constant within a factor of two for 10, but another order can reverse its sign. r²SCAN has no unique form for spins that can tilt. On 60 random magnets with small cells, in the DFT code but with smearing, older PAW data and coarser k-meshes, the spin–orbit part in its multicollinear form, which we trust less, differed from the projected form's by a median of 21%, and had the other sign for 6. In the projected form, second variation came within 10% of self-consistent runs for 56 of the 58 of those that had both."}, "notes": ["With so heavy an element, second variation can be a third off a self-consistent result.", "The anisotropy is for 0 K, and includes the dipolar energy. We haven't tested the orbital moments against measurements.", "The remaining notes are on the crystal's structure and ground state.", "r²SCAN can give a metal moments that are too large, or that the real one lacks, and can choose the wrong order."], "caution": "The crystal's structure or ground state is in some doubt; see the notes after the results.", "values": {"anisotropy_constant_MJ_per_m3": 4.66, "anisotropy_energy_meV_per_magnetic_atom": 3.1, "easy_axis": "[0.50 1 −0.20]", "hard_axis": "[0.50 1 0.78]", "direction_is_clear_of_the_k_point_error": true, "orbital_moments_μB": {"spins along [0.50 1 −0.20]": {"Y": 0.0, "Fe": 0.111, "Ir": 0.019}, "spins along a": {"Y": -0.002, "Fe": 0.107, "Ir": 0.031}}}, "structure": {"cell": {"a": 5.479, "c": 12.118}, "sites": [["Y", "6c", 0, 0, 0.3732], ["Fe", "3a", 0, 0, 0], ["Ir", "9d", 0.5, 0, 0.5]], "relaxed_in": "r²SCAN", "starting_structure": "a guess, made by putting other elements into another crystal's structure, and relaxing or resizing it with learned potentials"}, "ground_state": {"method": "r²SCAN", "program": "dft", "energy_above_hull_meV_per_atom": 0, "magnetic_order": "antiferromagnetic"}, "notes_on_the_results": {"notes": ["In the calculated order, spins are opposed in 1/3 of the Fe–Fe pairs at 5.13 Å and in 2/3 at 5.48 Å. The real crystal's pattern can be another.", "Spin–orbit coupling is added to the collinear state by second variation. In r²SCAN the spin moments within atomic spheres are Y ±0.03; Fe ±2.92; Ir ±0.15 and 0.00 μB.", "The easiest direction is [0.50 1 −0.20]. Spins along a cost 3.05 meV per magnetic atom more, and along [0.50 1 0.78], the hardest, 4.61. The barrier between the first two is K = 4.66 MJ/m³, to within about 0.24 from the k-points and how they are summed. The order has less symmetry than the crystal, and this is for the domain whose spins are reversed by the shortest step along [1 2 −1] and kept by that along [211].", "In meV per magnetic atom, the energy along a less that along [0.50 1 −0.20] is made of +2.77 from spin–orbit coupling in second variation with smearing, +0.31 from removing the smearing and −0.03 from the dipolar fields between the atoms (without a sample's shape). Half the change in each element's spin–orbit energy is Y −0.30, Fe +0.15, Ir +2.86. That splits what two elements cause together equally between them, and would add up to the first part if second order were exact.", "Orbital moments are means over a site's atoms, projected on orthogonalised (Löwdin) atomic orbitals, in second variation, and positive where parallel to the atom's spin.", "The dipolar part is summed over the spin density of the run without spin–orbit coupling. It leaves out each atom's field on itself, taking an atom to be all the points that lie nearest to it.", "In its projected form, r²SCAN sees the spin density only along the direction that is being tested, so a tilt of the spins away from that direction has no exchange field.", "The finest k-mesh has 5,184 points. The directions' energies are summed on it by tetrahedra, which have no smearing but converge more slowly with the k-mesh. The density, the spin and orbital moments and the elements' shares have a Gaussian smearing of 0.1 eV. The PAW data and the cutoff, of 627 eV, are the defaults of the DFT code.", "The remaining notes are on the crystal's structure and ground state.", "Learned potentials relaxed some other structures of this formula and put them higher, and DFT didn't calculate them, so one may still be lower."]}, "run_times": {"this_property": ["r²SCAN single point (12 atoms, 192 k-points, spin-polarised): 33 s on 8 vCPUs (Intel Xeon).", "NumPy and SciPy, dipolar sum over the spin density: 6 s on 8 vCPUs (Intel Xeon).", "r²SCAN single point with force-theorem magnetic anisotropy, continued from the converged state, 2 runs (12 atoms, 192 k-points, spin-polarised): 7.0 min (1,536-point k-mesh for the non-self-consistent bands) and 17 min (5,184-point k-mesh for the non-self-consistent bands) on 8 vCPUs (Intel Xeon).", "Together these used 3.3 vCPU-hours."]}}